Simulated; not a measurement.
{"reaction": "SiH(CH3)3 + Si2H6 → SiH2(CH3)2 + CH3SiH2SiH3", "what": "Exchange of ligands in the gas: CH3 on Si changes places with H on the Si of Si2H6.", "about": "One reaction of two uncharged molecules in the gas. The first is a precursor for atomic layer or chemical vapour deposition, a fragment of one or the product of its earlier exchanges, and the other a co-reactant, etchant, by-product or radical that it may meet. Such reactions run where doses overlap, and are only analogues of those on a surface. The reaction was listed by rule, so the same pair may react faster in another way, and its molecules may never have been made. Each is taken as a monomer, though some, such as BH3 and many of Al's, dimerise. Formulas show which atoms are joined, and no multiple bonds.", "method": {"program": "PySCF 2.15.1, in Gaussian basis sets with density fitting. Elements beyond Kr have scalar-relativistic core potentials, and lighter ones no relativity.", "search": "The learned potential OrbMol-v2 searched each molecule's shapes, conformers and spins. It sought the path from random guesses with the bonds half made, and by drawing the free molecules together, and followed each saddle down on both sides. Isomers of one complex are taken to interconvert freely.", "structures": "The lowest few forms of each molecule and the lowest path's saddles were relaxed in ωB97X-D3(BJ), in def2-TZVP with def2-SVP on C and H. So were that path's intermediates, and the reactants' complex and the deepest one where the potential binds them by over 34 kJ/mol, in one whole spin. That functional also gave the harmonic vibrations (by finite differences), the dipoles, the Mayer bond orders and the Hirshfeld charges, whose free atoms are spherical, spin-restricted Hartree–Fock ones.", "energies": "Single points on those structures in def2-TZVPD, with no counterpoise correction. ωB97M-V is the main method, and each molecule has the spin that is lowest in it. Open shells are unrestricted, and so is a singlet saddle, pair's complex or molecule with a partly filled d shell, where ωB97X-D3(BJ) finds that lower. Those states were tested for stability only in that functional, from which the others start. The d⁰ molecules of Cr, Ru and Os were tested too, unless a doubt says otherwise, but are taken as open shells only where all four functionals prefer that by 8 kJ/mol or more, since exact exchange favours it. Other singlet molecules are restricted and untested. r²SCAN has no exact exchange, and usually puts barriers too low. Spin–orbit coupling is left out, but for the levels of free O, OH and halogen atoms, which are from separate first-order PBE0 runs in our DFT code.", "CCSD(T)": "On restricted Hartree–Fock orbitals with a frozen core, in def2-TZVPP, plus MP2's change on going to def2-QZVPP. It isn't extrapolated to a complete basis. Transition metals' outer s and p shells, and the d shells of Ga to Br and In to I, are correlated in these valence bases with no counterpoise correction, which overbinds their saddles and complexes (by up to 26 kJ/mol, or 39%, in a few tests in MP2).", "thermal_terms": "Ideal gases at 1 bar, of rigid rotors with unscaled harmonic vibrations, each in one conformer. The entropy of modes under about 100 cm⁻¹ is damped by Grimme's formula. All the methods share these terms.", "rates": "Transition-state theory from the free reactants over each saddle, with Eckart's tunnelling. That is in series with their meeting, as hard spheres 5 Å across, and with the products' parting, by detailed balance with such a meeting (or for a single product, with its falling apart at kT/h). They're forward rates, in the limit of high pressure, with any complex in a steady state. An error of 10 kJ/mol changes one eightfold at 300 °C. The shared entropies' error can be tenfold too, and isn't in the spread."}, "known_errors": ["Against measurements on small molecules, ωB97M-V missed three of our five marks. Its reaction enthalpies are off by 7 kJ/mol on average (8%) in 27 cases with no transition metal, which passed, and by 20 (24%) in 14 with one, which missed. Its 16 rates of abstraction are off threefold on average, which passed. Its 12 other rates are off twentyfold, and their changes between like cases by 106%, which missed. The worst are its only two of transition metals: Ti(NMe2)4 with NH3 is ten million times too slow, for no known reason, and Fe(CO)4 with H2, which changes spin, 20,000 times too fast. Its 20 activation energies are off by 7 kJ/mol (42%), which missed. In that order CCSD(T), which lacks that Ti case, is off by 6%, 16%, elevenfold, eightfold and 21%. Four more cases have no calculated rate. Nearly all the rates are of silanes and germanes, and none is of Mo, W, Ru, Rh or Ir, nor of an exchange between centres, a silylation, an addition to an oxo or a transfer of O.", "In 47 random cases with a rate, most of them small, a separate search from other random starts gave one over ten times higher in 1 (2%), by 300,000 times, and over ten times lower in 2.", "DFT refines only the potential's lowest saddle for a stage, unless that fails. "], "molecules": {"SiH(CH3)3": {"spin": "singlet", "reacting_bonds": ["Si–C 1.87 Å, order 1.11"], "charges_e": ["Si +0.36"], "dipole_D": 0.64, "symmetry_number": 3}, "Si2H6": {"spin": "singlet", "reacting_bonds": ["Si–H 1.49 Å, order 0.95"], "charges_e": ["Si +0.20"], "dipole_D": 0.0, "symmetry_number": 6}, "SiH2(CH3)2": {"spin": "singlet", "reacting_bonds": ["Si–H 1.49 Å, order 0.95"], "charges_e": ["Si +0.34"], "dipole_D": 0.83, "symmetry_number": 2}, "CH3SiH2SiH3": {"spin": "singlet", "reacting_bonds": ["Si–C 1.88 Å, order 1.11"], "charges_e": ["Si +0.23"], "dipole_D": 0.92, "symmetry_number": 1}}, "reaction_enthalpy_at_298_K_kJ_mol": {"ωB97M-V": 6.2, "PW6B95-D3(BJ)": 4.9, "PBE0-D3(BJ)": 5.1, "r²SCAN-D4": 5.9, "CCSD(T)": 6.1, "range": "1.3 kJ/mol, of values near zero", "signs": "agree"}, "of_which_zero_point_kJ_mol": 1.6, "reaction_entropy_at_298_K_J_mol_K": 18.6, "ωB97M-V_reaction_free_energy_at_1_bar_kJ_mol": {"100 °C": -0.6, "200 °C": -2.1, "300 °C": -3.7, "400 °C": -5.1}, "paths": [{"whole_spin": "singlet", "tries": 128, "path": "The lowest found. A lower one may exist.", "stages": [{"saddle_between": "the reactants' complex and the products' complex, by descents on the potential, whose saddle is like this one", "imaginary_mode_cm-1": "455i", "enthalpy_over_the_free_reactants_at_298_K_kJ_mol": {"ωB97M-V": 289.4, "PW6B95-D3(BJ)": 276.4, "PBE0-D3(BJ)": 272.2, "r²SCAN-D4": 279.4, "CCSD(T)": 299.5, "range": "27.3 kJ/mol, 10% of their mean size", "signs": "agree"}, "of_which_zero_point_kJ_mol": 8.0, "entropy_at_298_K_J_mol_K": -168.1, "parting": ["Si–C 2.14 Å, order 0.56", "Si–H 1.67 Å, order 0.45"], "forming": ["Si–H 1.72 Å, order 0.41", "Si–C 2.11 Å, order 0.61"], "other_bonds_between_the_two": ["Si–Si 2.59 Å, order 0.33"], "charge_on_the_first_reactants_atoms_e": 0.12, "structure_Å": "C 0.00 0.00 0.00; H -0.72 0.13 -0.82; H -0.65 0.14 0.88; H 0.37 -1.03 -0.01; Si 1.04 1.29 -1.35; H 2.45 1.80 -1.37; C 1.30 -0.18 -2.51; H 2.03 -0.90 -2.09; H 0.39 -0.73 -2.78; H 1.75 0.22 -3.44; C -0.26 2.36 -2.17; H -0.94 1.74 -2.78; H 0.24 3.07 -2.86; H -0.85 2.95 -1.46; Si 3.55 1.54 1.05; H 4.10 1.47 2.43; H 3.89 2.86 0.45; H 4.21 0.46 0.26; Si 1.25 1.17 1.23; H 1.31 -0.09 2.07; H 0.96 2.31 0.04; H 0.48 2.07 2.14"}]}], "rates": {"°C": [100, 200, 300, 400], "log10_rate_constant_cm3_per_molecule_and_s": {"ωB97M-V": [-55.7, -47.1, -41.4, -37.5], "PW6B95-D3(BJ)": [-53.9, -45.7, -40.3, -36.5], "PBE0-D3(BJ)": [-53.3, -45.2, -39.9, -36.1], "r²SCAN-D4": [-54.3, -46.0, -40.5, -36.7], "CCSD(T)": [-57.1, -48.2, -42.4, -38.2], "range": [3.8, 3.0, 2.5, 2.1]}, "ωB97M-V_log10_chance_per_collision": [-46.3, -37.7, -32.1, -28.2], "ωB97M-V_limited_at_300_°C_by": "a saddle", "ωB97M-V_tunnelling_factor_at_the_highest_saddle": [1.1, 1.1, 1.1, 1.0]}, "run_times": ["search over shapes, conformers and spins, with the learned potential OrbMol-v2, 4 runs (8 to 14 atoms): 12 to 17 s each on 4 vCPUs (Intel Xeon).", "ωB97X-D3(BJ) relaxations and vibrations, and single points in four functionals, in PySCF, 4 runs (8 to 14 atoms): 60 to 213 s each on 4 vCPUs (AMD EPYC).", "search for a reaction's path, with the learned potential OrbMol-v2, 2 runs (22 atoms): 421 to 756 s each on 16 vCPUs (AMD EPYC, Intel Xeon).", "ωB97X-D3(BJ) saddle search and vibrations, and single points in four functionals, in PySCF (22 atoms): 1,134 s on 8 vCPUs (AMD EPYC).", "CCSD(T) in a triple-zeta basis, and MP2 in that and a quadruple-zeta one, in PySCF (22 atoms): 2,607 s on 32 vCPUs (Intel Xeon).", "CCSD(T) in a triple-zeta basis, and MP2 in that and a quadruple-zeta one, in PySCF, 3 runs (11 to 14 atoms): 127 to 525 s each on 8 vCPUs (AMD EPYC, Intel Xeon).", "CCSD(T) in a triple-zeta basis, and MP2 in that and a quadruple-zeta one, in PySCF (8 atoms): 59 s on 4 vCPUs (AMD EPYC)."]}